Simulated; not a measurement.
{"property": "cleavage with guests", "host": "Ru", "host_structure": "hcp", "plane": "(0 0 0 1)", "guest": "W on Ru sites", "coverage": "3.95 per nm², which is 1 in 4 of the plane's own cells", "series": ["The cleavage of hcp Ru on (0 0 0 1), with guests on Ru sites, 1 in 4 cells", "The cleavage of hcp Ru on (0 0 0 1), with W on Ru sites"], "definition": "The guests lie in an ordered sheet at the cut. The work of separation is the energy to part the crystal at a cut, per unit area, and so is the sum of the two new faces' energies. The rigid one moves the two sides apart with no atom relaxed, and the traction is its slope with the opening. The relaxed work's change for each guest is the guest's energy on the new face less that in the crystal, which is the segregation energy in Rice and Wang's theory of embrittlement. A negative one weakens the crystal. The number of guests is fixed, as in a fast fracture, and every cell is neutral. The relaxed work takes them from their lowest form in the crystal to their lowest on a face, and the rigid one parts the crystal as it has relaxed around them. The rigid values are those of one cut. The cut one layer further along, or one that leaves the guests on the other half, can be weaker. Other defects of the same atoms in the crystal, such as an interstitial guest beside a vacancy, weren't searched, and may be lower. The z axis is the plane's normal, so a slab's upper face is (0 0 0 1).", "method": "r²SCAN in VASP 6.6.1 (a patched build), on 32 sites that are 17.0 Å thick, in a cell of 5.41 × 5.41 Å at 60°, with about 12.5 Å of vacuum once they're apart. The learned potential PET-MAD ranked the plane's cuts, of which r²SCAN's lowest was taken, and searched the clean faces for a reconstruction in this cell. It then relaxed the guest from the faces' outermost Ru sites, and from each sort of Ru site in the crystal, in 22 relaxations. r²SCAN relaxed the lowest forms, and every value and structure here is DFT's. In the crystal the plane's lattice and the cell's lean were held, and its height relaxed on the coarser mesh, so the traction at no opening isn't quite zero. Moments were tried with the guest in the crystal and on a face. In the guest's relaxations, the host's own atoms were given moments only on a face whose clean form has some. Proposed forms in which a layer peels off, or a whole dense plane of a clean face slides onto other sites, were left out, since in a metastable crystal they begin another phase. The slab's middle, with 8 of its atoms, was held as in the crystal. The rest was relaxed on 25 k-points, and the energy is on 75 k-points, with Methfessel–Paxton smearing of 0.16 eV and, where its faces differ, a dipole correction. A relaxation had that only if the slab has a gap and its two vacuum levels differ by over 1 eV. The closed cell has the same points in the plane, and its cut was opened by lengthening its third vector, with fewer points along that as it opens, which can move the curve's tail by up to 3% of the work. All values are from plane waves to 600 eV and the PAW datasets Ru_sv_GW and W_sv_GW. Stresses were corrected for the basis's Pulay stress. Moments, parallel on each face, were tried on any d elements among the atoms that lose bonds. A magnetic state is given if it's over 4 meV lower, so where moments are just setting in, a traction can be too high by a few per cent of the peak. PBEsol, RPBE and r²SCAN+rVV10 repeated the key energies, and the traction at r²SCAN's peak, as single points on its structures, strained to their own lattices, but for r²SCAN+rVV10, which is on r²SCAN's. The other functionals had the starting moments of r²SCAN's magnetic states, and tried no others. Bader's charges are from critic2. Neighbours are listed out to 3.22 Å, or to 1.22 times the nearest one's distance if that is more, and gaps are those on the k-mesh. There is no spin–orbit coupling, zero-point motion or temperature.", "known_errors": "On the cases calculated so far, the main method missed its check against published measurements, most of them taken from abstracts or at second hand: against solutes' measured enthalpies of segregation to elements' surfaces, the sign was right in 63 of 69. The size was off by 85% (0.33 eV) at the median of 30, and typically 1.7 times the measured one, and the order was right in 87% of the pairs whose measurements differ by over 30%. In a few tests, a finer k-mesh, a thicker slab or single points in a second code, our DFT code, moved a guest's change in the relaxed work by about 0.01 eV, or under 1% of its cell's work. A harder search of 9 random cases moved none by over 0.01 eV. Those forms are included, but a face, or a guest on a site, may have a lower one too. The changes in the rigid work and the traction depend far more on the guest's form, and on how it lies to the cut: with N in AlN, two equally low forms give the first as 0.0 and −1.0 eV. ", "change_in_the_relaxed_work_eV_per_guest": {"r2SCAN": 0.19, "PBEsol": 0.14, "RPBE": 0.22, "r2SCAN+rVV10": 0.2}, "agreement_on_that_change": "The methods agree on the sign. They span 0.08 eV, or 43% of their mean size.", "change_in_the_relaxed_work_percent": {"r2SCAN": 2.1, "PBEsol": 1.5, "RPBE": 2.7, "r2SCAN+rVV10": 2.0}, "change_in_the_rigid_work_eV_per_guest": {"r2SCAN": 0.22, "PBEsol": 0.16, "RPBE": 0.26, "r2SCAN+rVV10": 0.22}, "change_in_the_peak_traction_percent": {"r2SCAN": 2.6, "PBEsol": 1.9, "RPBE": 3.0, "r2SCAN+rVV10": 2.4}, "agreement_on_the_traction's_change": "The methods agree on the sign. They span 1.1 percentage points, or 44% of their mean size.", "relaxed_work_of_separation_J_per_m2": {"with_guests": {"r2SCAN": 5.86, "PBEsol": 6.21, "RPBE": 5.0, "r2SCAN+rVV10": 6.66}, "clean": {"r2SCAN": 5.74, "PBEsol": 6.12, "RPBE": 4.87, "r2SCAN+rVV10": 6.53}}, "peak_traction_GPa": {"with_guests": {"r2SCAN": 40.6, "PBEsol": 42.9, "RPBE": 36.0, "r2SCAN+rVV10": 43.0}, "clean": {"r2SCAN": 39.6, "PBEsol": 42.1, "RPBE": 34.9, "r2SCAN+rVV10": 42.0}}, "cut": {"bonds_broken_in_the_cell": "12 Ru–Ru of 2.64 Å", "outermost_atoms": "4 Ru on both faces", "gap_between_its_atomic_planes_ang": 2.13}, "perfect_crystal_r2SCAN": {"space_group": "P6_3/mmc (194)", "conventional_cell_to_which_the_indices_refer": {"a_ang": 2.704, "c_ang": 4.26, "gamma": 120.0}, "atoms": [{"element": "Ru", "neighbours_ang": "6 Ru at 2.641, 6 Ru at 2.704", "bader_charge_e": 0.0}]}, "guest_in_the_crystal_r2SCAN": {"distance_from_the_cut's_middle_ang": 1.08, "neighbours_ang": "6 Ru at 2.667, 6 Ru at 2.704", "bader_charge_e": 0.92, "expansion_along_the_normal_on_the_coarser_mesh_ang": 0.0, "that_on_the_finer_mesh_estimated_from_its_remaining_stress_ang": 0.06, "starts_on_the_coarser_mesh": [{"start": "one of the search's", "ended": "as the one given"}], "structure": {"cell_ang": [[5.408, 0.0, 0.0], [2.704, 4.684, 0.0], [0.0, 0.0, 17.038]], "atoms_ang": ["Ru -1.352 -0.792 1.089", "Ru -1.352 0.781 3.193", "Ru -1.352 -0.779 5.332", "Ru -1.352 0.781 7.454", "Ru -1.352 -0.779 9.577", "Ru -1.352 0.781 11.715", "Ru -1.352 -0.792 13.819", "Ru 0.010 1.567 1.089", "Ru -0.011 3.129 3.216", "Ru -0.001 1.561 5.332", "Ru -0.004 3.125 7.454", "Ru -0.001 1.561 9.577", "Ru -0.011 3.129 11.693", "Ru 0.010 1.567 13.819", "Ru -0.015 3.131 15.973", "Ru 1.352 -0.781 1.074", "Ru 1.352 0.768 3.216", "Ru 1.352 -0.781 5.332", "Ru 1.352 0.776 7.454", "Ru 1.352 -0.781 9.577", "Ru 1.352 0.768 11.693", "Ru 1.352 -0.781 13.835", "Ru 1.352 0.763 15.973", "Ru 2.694 1.567 1.089", "Ru 2.715 3.129 3.216", "Ru 2.705 1.561 5.332", "Ru 2.708 3.125 7.454", "Ru 2.705 1.561 9.577", "Ru 2.715 3.129 11.693", "Ru 2.694 1.567 13.819", "Ru 2.719 3.131 15.973", "W -1.352 0.781 15.973"]}}, "guest_on_a_face_r2SCAN": {"face": "upper", "height_over_the_host's_outermost_atom_ang": -0.03, "neighbours_ang": "3 Ru at 2.575, 6 Ru at 2.704", "bader_charge_e": 0.75, "work_function_eV": {"upper_face": 5.04, "lower_face": 4.98}, "starts_on_the_coarser_mesh": [{"start": "one of the search's", "ended": "as the one given"}], "structure": {"cell_ang": [[5.408, 0.0, 0.0], [2.704, 4.684, 0.0], [0.0, 0.0, 27.4]], "atoms_ang": ["Ru -1.351 -0.781 6.338", "Ru -1.351 0.780 8.380", "Ru -1.351 -0.782 10.519", "Ru -1.351 0.780 12.641", "Ru -1.351 -0.781 14.771", "Ru -1.351 0.780 16.897", "Ru -1.351 -0.775 19.031", "Ru 0.001 1.561 6.338", "Ru 0.000 3.123 8.378", "Ru 0.002 1.562 10.519", "Ru 0.001 3.122 12.641", "Ru 0.001 1.561 14.771", "Ru -0.015 3.132 16.886", "Ru -0.004 1.558 19.031", "Ru -0.011 3.129 21.113", "Ru 1.353 -0.781 6.338", "Ru 1.353 0.779 8.378", "Ru 1.353 -0.781 10.520", "Ru 1.353 0.780 12.641", "Ru 1.353 -0.781 14.771", "Ru 1.353 0.761 16.886", "Ru 1.353 -0.781 19.062", "Ru 1.353 0.767 21.113", "Ru 2.706 1.561 6.338", "Ru 2.706 3.123 8.378", "Ru 2.704 1.562 10.519", "Ru 2.705 3.122 12.641", "Ru 2.705 1.561 14.771", "Ru 2.722 3.132 16.886", "Ru 2.710 1.558 19.031", "Ru 2.717 3.129 21.113", "W -1.351 0.780 21.083"]}}, "clean_slab_r2SCAN": {"work_function_eV": 4.99, "largest_move_from_the_crystal's_sites_ang": 0.09}, "rigid_opening_with_guests_r2SCAN": {"columns": ["opening_ang", "energy_J_per_m2", "traction_GPa"], "rows": ["0 | 0.0 | -1.0", "0.25 | 0.485 | 33.2", "0.45 | 1.232 | 40.1", "0.54 | 1.594 | 40.6", "0.65 | 2.037 | 40.0", "0.9 | 2.981 | 35.2", "1.4 | 4.415 | 22.3", "2.2 | 5.539 | 7.83", "apart | 6.056 | –"]}, "rigid_opening_clean_r2SCAN": {"columns": ["opening_ang", "energy_J_per_m2", "traction_GPa"], "rows": ["0 | 0.0 | 0.15", "0.25 | 0.514 | 33.9", "0.45 | 1.261 | 39.5", "0.5 | 1.456 | 39.6", "0.65 | 2.04 | 38.6", "0.9 | 2.95 | 34.0", "1.4 | 4.334 | 21.6", "2.2 | 5.421 | 7.57", "apart | 5.916 | –"]}, "run_times": ["r²SCAN relaxation of the crystal, in VASP (2 atoms): 491 s on 16 vCPUs (AMD EPYC).", "a search of cuts and their faces on the learned potential PET-MAD (8 atoms): 147 s on 16 vCPUs (AMD EPYC).", "r²SCAN relaxation of a slab, in VASP (8 atoms): 353 s on 16 vCPUs (AMD EPYC).", "r²SCAN trial of moments, in VASP (8 atoms): 485 s on 16 vCPUs (AMD EPYC).", "r²SCAN relaxation of a slab, from a shake, in VASP (8 atoms): 817 s on 16 vCPUs (AMD EPYC).", "a search of faces in a wider cell on the learned potential PET-MAD (32 atoms): 318 s on 16 vCPUs (AMD EPYC).", "r²SCAN relaxation of a slab, in VASP, 2 runs (32 atoms): 569 to 1,151 s each on 32 vCPUs (AMD EPYC).", "r²SCAN trial of moments, in VASP, 3 runs (32 atoms): 1,323 to 3,075 s each on 32 vCPUs (AMD EPYC).", "r²SCAN relaxation of a slab, from a shake, in VASP (32 atoms): 7,187 s on 32 vCPUs (AMD EPYC).", "a search of a guest's sites on the learned potential PET-MAD (32 atoms): 132 s on 16 vCPUs (AMD EPYC).", "r²SCAN single point of the closed cell, in VASP, 3 runs (32 atoms): 388 to 994 s each on 32 vCPUs (AMD EPYC, Intel Xeon).", "r²SCAN single point of a slab, in VASP, 4 runs (32 atoms): 1,122 to 3,643 s each on 32 vCPUs (AMD EPYC).", "r²SCAN single point of a partly opened cut, in VASP, 14 runs (32 atoms): 675 to 1,555 s each on 32 vCPUs (AMD EPYC, Intel Xeon).", "PBEsol relaxation of the crystal, in VASP (2 atoms): 73 s on 16 vCPUs (AMD EPYC).", "PBEsol single point of the closed cell, in VASP, 2 runs (32 atoms): 456 to 603 s each on 32 vCPUs (AMD EPYC).", "PBEsol single point of a slab, in VASP, 4 runs (32 atoms): 513 to 2,176 s each on 32 vCPUs (AMD EPYC, Intel Xeon).", "PBEsol single point of a partly opened cut, in VASP, 2 runs (32 atoms): 465 to 635 s each on 32 vCPUs (AMD EPYC).", "RPBE relaxation of the crystal, in VASP (2 atoms): 80 s on 16 vCPUs (AMD EPYC).", "RPBE single point of the closed cell, in VASP, 2 runs (32 atoms): 591 to 642 s each on 32 vCPUs (AMD EPYC).", "RPBE single point of a slab, in VASP, 4 runs (32 atoms): 513 to 3,674 s each on 32 vCPUs (AMD EPYC).", "RPBE single point of a partly opened cut, in VASP, 2 runs (32 atoms): 711 to 788 s each on 32 vCPUs (AMD EPYC).", "r²SCAN+rVV10 single point of the closed cell, in VASP, 2 runs (32 atoms): 691 to 766 s each on 32 vCPUs (AMD EPYC).", "r²SCAN+rVV10 single point of a slab, in VASP, 4 runs (32 atoms): 769 to 1,733 s each on 32 vCPUs (AMD EPYC).", "r²SCAN+rVV10 single point of a partly opened cut, in VASP, 2 runs (32 atoms): 1,291 to 1,421 s each on 32 vCPUs (AMD EPYC, Intel Xeon).", "r²SCAN relaxation of the crystal with its guest, in VASP (32 atoms): 1,569 s on 32 vCPUs (AMD EPYC)."]}